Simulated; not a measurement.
{"material": "Fm-3m CdO(100) on F-43m ZnSe(110)", "family": "junctions of semiconductors and insulators", "design": {"substrate": "ZnSe", "film": "CdO", "fit": 1}, "method": "One abrupt interface between two stoichiometric slabs in vacuum, at 0 K, with the film strained to the substrate. Indices are on the axes of each space group's standard setting. Each crystal was relaxed beforehand in r²SCAN+rVV10 in VASP. The learned potential PET-MAD ranked its faces and endings, and with D3 chose the arrangement, and but for magnetic metals and some other magnets set the film's thinning and inner displacements and each slab's far face, which DFT holds as they are. r²SCAN+rVV10 in our DFT code (PAW, 480 eV, dipole correction) relaxed up to 6 Å on each side of the interface, and the same atoms of each slab alone, for up to three pairs of endings. The values are those of the pair with the highest work of separation less the cost of its two cuts, which is the potential's less what the bare slabs gain in DFT. Band edges are those of the unstrained bulk crystals in HSE06, plus any spin–orbit shift from r²SCAN in VASP, lined up by the atoms' potentials in each slab's middle, and followed to the interface along any field there.", "check_against_measurements": {"summary": "The valence offsets were compared with published measurements on 103 pairs, whatever face was measured, and the conduction offsets on 40, many of them derived from measured gaps. They were 0.91 and 0.93 eV off (root mean square). Half of the valence offsets were within 0.38 eV, but 19 missed by over 1 eV, and the worst by 3.9 eV. Sorted afterwards, those with a face that is said to be made neutral by a partly filled plane, or with a warning of a field, did no better than predicting no change, and those with a gap of over 6 eV were about 1.2 eV off. The work and the dipole are unchecked. About a fifth of the library was added after this comparison: most of its magnets, ordered alloys and semimetals, every crystal of over 24 atoms, and those with Pr, Nd or a noble gas.", "properties": {"valence offset": {"bar": "missed, with a mean error in a change of 0.92 eV, against a bar of 0.35 and 1.76 for predicting no change", "least_change_taken_as_resolved": "0.95 eV"}, "conduction offset": {"bar": "missed, with a mean error in a change of 0.70 eV, against a bar of 0.35 and 1.42 for predicting no change", "least_change_taken_as_resolved": "0.95 eV"}}}, "known_limit": "Our DFT code often warns that a k-mesh, which is shifted off Γ, lacks the crystal's symmetry. For 107 bulk crystals with that warning, the HSE06 gaps were within 0.1 eV of VASP's. Its effect on the slabs is untested.", "warnings": ["Nothing tests how far the two crystals would react in time, or whether this interface could be grown. Other faces, endings or oxygen contents can give very different values."], "caution": "Some of these results are doubtful; see the notes after them.", "substrate": {"formula": "ZnSe", "space_group": "F-43m", "lattice_lengths_A": [5.645, 5.645, 5.645], "face": "(110)", "cells_in_the_ending": 1, "outer_planes_before_relaxing": "ZnSe, ZnSe at 2.0 Å", "on_the_relaxed_bare_face": "each element's outermost atom lies at a depth of 0.0 Å for Se and 0.6 Å for Zn", "hse06_gap_eV": 2.34, "r2scan_rvv10_gap_without_spin_orbit_coupling_eV": 1.87, "spin_orbit_coupling_included": true, "bare_ionisation_energy_eV": 6.18, "bare_electron_affinity_eV": 3.84}, "film": {"formula": "CdO", "space_group": "Fm-3m", "lattice_lengths_A": [4.706, 4.706, 4.706], "face": "(100)", "cells_in_the_ending": 1, "outer_planes_before_relaxing": "CdO, CdO at 2.4 Å", "on_the_relaxed_bare_face": "each element's outermost atom lies at a depth of 0.0 Å for O and 0.0 Å for Cd", "note": "The lattice lengths are the unstrained crystal's, and the bare levels the strained film's.", "hse06_gap_eV": 0.88, "r2scan_rvv10_gap_without_spin_orbit_coupling_eV": 0.06, "spin_orbit_coupling_included": true, "bare_ionisation_energy_eV": 5.73, "bare_electron_affinity_eV": 4.86}, "fit": "6 cells of CdO(100) on 3 of ZnSe(110), with [011] along [1-1-2], in 67.6 Å² and 180 atoms; the film is strained by +3.9% and −2.1% in the plane and −0.7% along its normal", "values": {"valence_offset_eV": -1.16, "conduction_offset_eV": -2.62, "work_of_separation_J_per_m2": 0.59, "shortest_distance_across_A": 2.01, "interface_dipole_eV": -1.6, "alignment": "a broken gap (type III), with the lower conduction edge in CdO and the higher valence edge in ZnSe"}, "standard_errors": {"valence_offset_eV": 0.2, "conduction_offset_eV": 0.2, "interface_dipole_eV": 0.2}, "definitions": {"valence_offset_eV": "The film's valence edge less the substrate's.", "conduction_offset_eV": "The film's conduction edge less the substrate's.", "work_of_separation_J_per_m2": "The energy to part the interface into two relaxed slabs, with the film still strained.", "shortest_distance_across_A": "The shortest distance between an atom of the substrate and one of the film.", "interface_dipole_eV": "How far joining raises the film's levels against the substrate's, from where a common vacuum level puts them.", "standard_errors": "Rough allowances for tied endings, a field in a slab, charge in r²SCAN's bands or a semimetal's gap on the k-mesh. They aren't statistical, and leave out the method's own error."}, "search": ["the learned potential PET-MAD, with D3's dispersion, relaxed 32 placings, and has a work of separation of 0.59 J/m² for this one", "ZnSe ends, before relaxing and in one cell of its face, in ZnSe, ZnSe at 2.0 Å", "CdO ends, before relaxing and in one cell of its face, in CdO, CdO at 2.4 Å"], "other_endings": [], "bonding": "shortest distance across 2.01 Å (O–Zn, the film's atom first); contacts within 1.17 times their covalent radii and 0.7 Å of both atoms' shortest: O–Zn 4.4 per nm² at 2.01–2.11 Å, Cd–Se 4.4 per nm² at 2.68–2.91 Å", "structure": {"cell_A": [[3.991, 5.645, 0.0], [-7.983, 5.645, 0.0], [0.0, 0.0, 56.0]], "symbols": "Zn Se Zn Se Zn Se Zn Se Zn Se Zn Se Zn Se Zn Se Zn Se Zn Se Zn Se Zn Se Zn Se Zn Se Zn Se Zn Se Zn Se Zn Se Zn Se Zn Se Zn Se Zn Se Zn Se Zn Se Zn Se Zn Se Zn Se Zn Se Zn Se Zn Se Cd O Cd O Cd O Cd O Cd O Cd O Cd O Cd O Cd O Cd O Cd O Cd O Cd O Cd O Cd O Cd O Cd O Cd O Cd O Cd O Cd O Cd O Cd O Cd O Cd O Cd O Cd O Cd O Cd O Cd O Cd O Cd O Cd O Cd O Cd O Cd O Cd O Cd O Cd O Cd O Cd O Cd O Cd O Cd O Cd O Cd O Cd O Cd O Cd O Cd O Cd O Cd O Cd O Cd O Cd O Cd O Cd O Cd O Cd O Cd O", "substrate_atoms": 60, "positions_from_the_learned_potential_A": [[-2.0, 8.88, 7.88], [-3.99, 4.36, 7.25], [-3.99, 5.63, 9.32], [-2.0, 7.05, 9.42], [-1.99, 8.48, 11.41], [-3.99, 9.9, 11.37], [-3.99, 5.64, 13.38], [-2.0, 7.06, 13.38], [-2.0, 8.47, 15.38], [-3.99, 9.88, 15.38], [-3.99, 5.64, 17.38], [-2.0, 7.06, 17.38], [-2.0, 8.47, 19.37], [-3.99, 9.88, 19.37], [-3.95, 5.63, 21.43], [-1.97, 7.09, 21.35], [-1.88, 8.63, 23.26], [-4.0, 9.84, 23.41], [-3.9, 6.1, 25.48], [-1.83, 7.19, 25.17], [1.99, 3.24, 7.88], [-3.99, 10.0, 7.25], [-3.99, 11.28, 9.32], [-5.99, 7.05, 9.42], [2.0, 2.83, 11.41], [0.0, 4.25, 11.37], [0.0, 0.0, 13.38], [-5.99, 7.06, 13.38], [2.0, 2.82, 15.38], [0.0, 4.23, 15.38], [0.0, 0.0, 17.38], [-5.99, 7.06, 17.38], [2.0, 2.82, 19.37], [0.0, 4.23, 19.37], [-4.0, 11.26, 21.42], [-5.98, 7.0, 21.3], [-5.97, 8.43, 23.26], [-0.0, 4.14, 23.32], [3.88, 5.66, 25.4], [-6.08, 7.02, 25.19], [-2.0, 3.24, 7.88], [-0.0, 4.36, 7.25], [0.0, 5.63, 9.32], [2.0, 7.05, 9.42], [-1.99, 2.83, 11.41], [-3.99, 4.25, 11.37], [0.0, 5.64, 13.38], [-2.0, 1.41, 13.38], [-2.0, 2.82, 15.38], [-3.99, 4.23, 15.38], [0.0, 5.64, 17.38], [2.0, 7.06, 17.38], [-2.0, 2.82, 19.37], [-3.99, 4.23, 19.37], [-0.01, 5.64, 21.39], [1.99, 7.03, 21.32], [-2.04, 2.78, 23.32], [-3.9, 4.35, 23.49], [-0.17, 5.43, 25.36], [1.91, 7.01, 25.26], [-1.61, 9.27, 48.75], [-3.95, 8.8, 48.75], [-3.94, 8.8, 46.44], [-1.62, 9.27, 46.43], [-1.62, 9.27, 44.13], [-3.94, 8.8, 44.13], [-3.94, 8.8, 41.79], [-1.62, 9.27, 41.79], [-1.62, 9.27, 39.46], [-3.94, 8.8, 39.46], [-3.94, 8.8, 37.12], [-1.62, 9.27, 37.12], [-1.62, 9.27, 34.78], [-3.94, 8.8, 34.78], [-3.94, 8.8, 32.45], [-1.62, 9.27, 32.45], [-1.64, 9.24, 30.17], [-3.95, 8.77, 30.12], [-3.97, 8.71, 27.77], [-1.77, 9.23, 27.94], [1.05, 7.39, 48.75], [-1.28, 6.92, 48.75], [-1.28, 6.92, 46.44], [1.04, 7.39, 46.43], [1.04, 7.39, 44.13], [-1.28, 6.92, 44.13], [-1.28, 6.92, 41.79], [1.04, 7.39, 41.79], [1.04, 7.39, 39.46], [-1.28, 6.92, 39.46], [-1.28, 6.92, 37.12], [1.04, 7.39, 37.12], [1.04, 7.39, 34.78], [-1.28, 6.92, 34.78], [-1.28, 6.92, 32.45], [1.04, 7.39, 32.45], [1.07, 7.42, 30.2], [-1.35, 6.8, 30.06], [-1.24, 6.96, 27.79], [1.06, 7.51, 28.03], [3.71, 5.51, 48.75], [1.38, 5.04, 48.75], [1.38, 5.04, 46.44], [3.7, 5.51, 46.43], [3.71, 5.51, 44.13], [1.38, 5.04, 44.13], [1.38, 5.04, 41.79], [3.71, 5.51, 41.79], [3.71, 5.51, 39.46], [1.38, 5.04, 39.46], [1.38, 5.04, 37.12], [3.71, 5.51, 37.12], [3.71, 5.51, 34.78], [1.38, 5.04, 34.78], [1.38, 5.04, 32.45], [3.71, 5.51, 32.45], [3.71, 5.52, 30.14], [1.42, 5.08, 30.12], [1.53, 5.1, 27.82], [3.74, 5.35, 27.38], [-3.61, 6.45, 48.75], [-5.94, 5.98, 48.75], [-5.94, 5.98, 46.44], [-3.61, 6.45, 46.43], [-3.61, 6.45, 44.13], [-5.94, 5.98, 44.13], [-5.94, 5.98, 41.79], [-3.61, 6.45, 41.79], [-3.61, 6.45, 39.46], [-5.94, 5.98, 39.46], [-5.94, 5.98, 37.12], [-3.61, 6.45, 37.12], [-3.61, 6.45, 34.78], [-5.94, 5.98, 34.78], [-5.94, 5.98, 32.45], [-3.61, 6.45, 32.45], [-3.65, 6.43, 30.12], [-6.0, 5.95, 30.13], [-6.03, 5.96, 27.83], [-3.74, 6.08, 27.52], [-0.95, 4.57, 48.75], [-3.28, 4.1, 48.75], [-3.28, 4.1, 46.44], [-0.95, 4.57, 46.43], [-0.95, 4.57, 44.13], [-3.28, 4.1, 44.13], [-3.28, 4.1, 41.79], [-0.95, 4.57, 41.79], [-0.95, 4.57, 39.46], [-3.28, 4.1, 39.46], [-3.28, 4.1, 37.12], [-0.95, 4.57, 37.12], [-0.95, 4.57, 34.78], [-3.28, 4.1, 34.78], [-3.28, 4.1, 32.45], [-0.95, 4.57, 32.45], [-0.93, 4.56, 30.14], [-3.24, 4.17, 30.13], [-3.44, 3.95, 27.81], [-0.58, 4.72, 27.17], [1.71, 2.69, 48.75], [-0.62, 2.22, 48.75], [-0.62, 2.21, 46.44], [1.71, 2.69, 46.43], [1.71, 2.69, 44.13], [-0.62, 2.22, 44.13], [-0.62, 2.22, 41.79], [1.71, 2.69, 41.79], [1.71, 2.69, 39.46], [-0.62, 2.22, 39.46], [-0.62, 2.22, 37.12], [1.71, 2.69, 37.12], [1.71, 2.69, 34.78], [-0.62, 2.22, 34.78], [-0.62, 2.22, 32.45], [1.71, 2.69, 32.45], [1.71, 2.69, 30.17], [-0.6, 2.26, 30.02], [-0.58, 2.41, 27.6], [1.76, 2.73, 27.97]], "relaxed_positions_A": [[-2.0, 8.88, 7.88], [-3.99, 4.36, 7.25], [-3.99, 5.63, 9.32], [-2.0, 7.05, 9.42], [-1.99, 8.48, 11.41], [-3.99, 9.9, 11.37], [-3.99, 5.64, 13.38], [-2.0, 7.06, 13.38], [-2.0, 8.47, 15.38], [-3.99, 9.88, 15.38], [-3.99, 5.64, 17.38], [-2.0, 7.06, 17.38], [-2.0, 8.47, 19.37], [-3.99, 9.88, 19.37], [-3.95, 5.63, 21.41], [-1.97, 7.09, 21.36], [-1.89, 8.63, 23.24], [-4.0, 9.83, 23.4], [-3.9, 6.06, 25.45], [-1.86, 7.21, 25.2], [1.99, 3.24, 7.88], [-3.99, 10.0, 7.25], [-3.99, 11.28, 9.32], [-5.99, 7.05, 9.42], [2.0, 2.83, 11.41], [0.0, 4.25, 11.37], [0.0, 0.0, 13.38], [-5.99, 7.06, 13.38], [2.0, 2.82, 15.38], [0.0, 4.23, 15.38], [0.0, 0.0, 17.38], [-5.99, 7.06, 17.38], [2.0, 2.82, 19.37], [0.0, 4.23, 19.37], [-4.01, 11.26, 21.4], [-5.98, 7.0, 21.31], [-5.98, 8.43, 23.25], [-0.01, 4.16, 23.34], [3.89, 5.63, 25.38], [-6.08, 7.03, 25.21], [-2.0, 3.24, 7.88], [-0.0, 4.36, 7.25], [0.0, 5.63, 9.32], [2.0, 7.05, 9.42], [-1.99, 2.83, 11.41], [-3.99, 4.25, 11.37], [0.0, 5.64, 13.38], [-2.0, 1.41, 13.38], [-2.0, 2.82, 15.38], [-3.99, 4.23, 15.38], [0.0, 5.64, 17.38], [2.0, 7.06, 17.38], [-2.0, 2.82, 19.37], [-3.99, 4.23, 19.37], [-0.01, 5.64, 21.38], [1.99, 7.03, 21.33], [-2.03, 2.78, 23.32], [-3.9, 4.35, 23.5], [-0.19, 5.45, 25.36], [1.92, 7.01, 25.28], [-1.62, 9.26, 48.72], [-3.95, 8.78, 48.73], [-3.95, 8.78, 46.42], [-1.63, 9.26, 46.41], [-1.63, 9.26, 44.1], [-3.95, 8.79, 44.1], [-3.95, 8.79, 41.77], [-1.63, 9.26, 41.77], [-1.63, 9.26, 39.43], [-3.95, 8.79, 39.43], [-3.95, 8.79, 37.1], [-1.63, 9.26, 37.1], [-1.63, 9.26, 34.76], [-3.95, 8.79, 34.76], [-3.95, 8.79, 32.43], [-1.63, 9.26, 32.43], [-1.65, 9.23, 30.15], [-3.96, 8.75, 30.11], [-3.97, 8.67, 27.73], [-1.76, 9.23, 27.94], [1.04, 7.38, 48.72], [-1.29, 6.9, 48.73], [-1.29, 6.9, 46.42], [1.03, 7.37, 46.41], [1.04, 7.37, 44.1], [-1.29, 6.9, 44.1], [-1.29, 6.9, 41.77], [1.04, 7.37, 41.77], [1.04, 7.37, 39.43], [-1.29, 6.9, 39.43], [-1.29, 6.9, 37.1], [1.04, 7.37, 37.1], [1.04, 7.37, 34.76], [-1.29, 6.9, 34.76], [-1.29, 6.9, 32.43], [1.04, 7.37, 32.43], [1.06, 7.41, 30.18], [-1.35, 6.79, 30.07], [-1.23, 6.96, 27.79], [1.06, 7.51, 28.03], [3.7, 5.49, 48.72], [1.37, 5.02, 48.73], [1.37, 5.02, 46.42], [3.7, 5.49, 46.41], [3.7, 5.49, 44.1], [1.37, 5.02, 44.1], [1.37, 5.02, 41.77], [3.7, 5.49, 41.77], [3.7, 5.49, 39.43], [1.37, 5.02, 39.43], [1.37, 5.02, 37.1], [3.7, 5.49, 37.1], [3.7, 5.49, 34.76], [1.37, 5.02, 34.76], [1.37, 5.02, 32.43], [3.7, 5.49, 32.43], [3.7, 5.5, 30.09], [1.41, 5.07, 30.12], [1.53, 5.08, 27.8], [3.74, 5.3, 27.4], [-3.62, 6.43, 48.72], [-5.95, 5.96, 48.73], [-5.95, 5.96, 46.42], [-3.62, 6.43, 46.41], [-3.62, 6.43, 44.1], [-5.95, 5.96, 44.1], [-5.95, 5.96, 41.77], [-3.62, 6.43, 41.77], [-3.62, 6.43, 39.43], [-5.95, 5.96, 39.43], [-5.95, 5.96, 37.1], [-3.62, 6.43, 37.1], [-3.62, 6.43, 34.76], [-5.95, 5.96, 34.76], [-5.95, 5.96, 32.43], [-3.62, 6.43, 32.43], [-3.65, 6.42, 30.08], [-6.01, 5.94, 30.13], [-6.04, 5.94, 27.82], [-3.74, 6.1, 27.55], [-0.96, 4.55, 48.72], [-3.29, 4.08, 48.73], [-3.29, 4.08, 46.42], [-0.96, 4.55, 46.41], [-0.96, 4.55, 44.1], [-3.29, 4.08, 44.1], [-3.29, 4.08, 41.77], [-0.96, 4.55, 41.77], [-0.96, 4.55, 39.43], [-3.29, 4.08, 39.43], [-3.29, 4.08, 37.1], [-0.96, 4.55, 37.1], [-0.96, 4.55, 34.76], [-3.29, 4.08, 34.76], [-3.29, 4.08, 32.43], [-0.96, 4.55, 32.43], [-0.93, 4.54, 30.1], [-3.25, 4.16, 30.13], [-3.44, 3.96, 27.79], [-0.59, 4.73, 27.2], [1.7, 2.67, 48.72], [-0.63, 2.2, 48.73], [-0.63, 2.2, 46.42], [1.7, 2.67, 46.41], [1.7, 2.67, 44.1], [-0.63, 2.2, 44.1], [-0.63, 2.2, 41.77], [1.7, 2.67, 41.77], [1.7, 2.67, 39.43], [-0.63, 2.2, 39.43], [-0.63, 2.2, 37.1], [1.7, 2.67, 37.1], [1.7, 2.67, 34.76], [-0.63, 2.2, 34.76], [-0.63, 2.2, 32.43], [1.7, 2.67, 32.43], [1.7, 2.68, 30.15], [-0.61, 2.24, 30.04], [-0.59, 2.41, 27.55], [1.72, 2.72, 27.96]], "largest_force_eV_per_A": 0.031}, "notes_on_the_results": {"warnings": ["r²SCAN all but closes CdO's gap, so its edges are less sure.", "In r²SCAN's narrower gaps the two crystals' bands overlap, so charge that passes between them may make the offsets too small."]}, "run_times": ["structure search with the learned potential PET-MAD and D3 (180 atoms): 293 s on 16 vCPUs (AMD EPYC).", "r²SCAN+rVV10 potentials and edges of a bulk crystal in our DFT code, 2 runs (2 atoms): 5 to 6 s each on 16 vCPUs (AMD EPYC, Intel Xeon).", "HSE06 band edges of a bulk crystal in our DFT code, 2 runs (2 atoms): 5 to 6 s each on 16 vCPUs (AMD EPYC).", "r²SCAN+rVV10 relaxation of a slab in our DFT code, 3 runs (60 to 180 atoms): 26 to 517 s each on 16 vCPUs (AMD EPYC, Intel Xeon).", "r²SCAN+rVV10 single point of a slab in our DFT code, 3 runs (60 to 180 atoms): 32 to 281 s each on 16 vCPUs (AMD EPYC)."]}